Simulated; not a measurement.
{"title": "Bi (adatom) + Sb (top layer) → Bi (top layer) + Sb (adatom), on Si(001)-2×1, with its top layer of Sb", "sort": "incorporation of an adatom", "process": "epitaxy on Si from the vapour, or its doping, pretreatment or contamination", "equation": "Bi (adatom) + Sb (top layer) → Bi (top layer) + Sb (adatom)", "surface": "Si(001)-2×1, with its top layer of Sb: rows of dimers, eight to a cell. It is clean.", "series": [{"series": "incorporation of an adatom, as the dopant changes (crystal: Si; face: (001)-2×1; cover: none; top layers: with its top layer of Sb)", "what_changes": "the dopant", "here": "Bi"}, {"series": "incorporation of an adatom, as the top layers change (dopant: Bi; crystal: Si; face: (001)-2×1; cover: none)", "what_changes": "the top layers", "here": "with its top layer of Sb"}], "method": {"slab": "The slab has 7 atomic layers, and was built at the bulk's r²SCAN+rVV10 lattice constants. Its lowest two layers are held, as is the underside's ending of H. The top's reconstruction and cover were chosen, and weren't tested against others. For this record DFT relaxed all but the 64 held atoms of the slab's 145 (BiSi₉₆Sb₁₆H₃₂), in a periodic cell of 15.37 by 15.37 Å at 90° (2.36 nm²) that is 25 Å high.", "dft": "Plane-wave PAW DFT in our DFT code, with a cutoff of 510 eV (around which the plane waves fade out), the single k-point (0.25, 0.25), Gaussian smearing of 0.02 eV and a dipole correction. Structures were converged on r²SCAN+rVV10's own forces, to 0.03 eV/Å unless a doubt says otherwise, by our optimiser, in which a learned potential only chooses the next point. Each energy is then a single point with a search for lower electronic states, magnetic ones included. The values in HSE06-D3(BJ), rev-vdW-DF2 and RPBE are such single points on r²SCAN+rVV10's structures, and not those methods' own minima or saddles. RPBE has no dispersion term, so can put a state that dispersion binds, as it does a large adsorbed molecule, far too high.", "search": "Where a state's sites or forms were searched, that was done with the potential PET-MAD (PET-MAD-S 1.6, learned from r²SCAN without spin), with D3(BJ) added. DFT relaxed the lowest few, and its lowest is given, passing over any that were seen to have split or swapped atoms. A lower form may exist. Further starts, with the atom inside an opened dimer, were built by rule.", "warnings": "The optimiser's points go through the program's interface for dynamics, which can warn of a trajectory's energy whenever the search jumps to an unrelated structure. A real change of electronic state at a given structure shows against its single point, and is then listed as a doubt."}, "known_errors": ["This sort of energy hasn't been checked against measurements.", "On our structures, mostly of non-metals, VASP's single points repeated 133 of r²SCAN+rVV10's barriers to 0.008 eV on average (1% of their mean size), and 159 reaction energies to 0.012 eV (1%). A finer k-mesh moved such values by under 0.01 eV on average (under 1%), and by 0.17 eV at most.", "Energies are electronic ones, extrapolated to no smearing, with no zero-point, thermal or entropy terms and no spin–orbit coupling. They hold for this slab and coverage, and the slab's size wasn't varied for this case."], "doubts": ["Some of these results are doubtful; see the notes after them."], "values": [{"quantity": "incorporation energy", "definition": "The change in energy as an adatom of Bi and one Sb atom of the top layer swap roles, which is negative where that is favoured. Each adatom is in the lowest place that was found near the site, other than those in which it enters the lattice, which can be lower, and apart from any that only this narrow cell allows. No path between the two was calculated.", "eV": {"r²SCAN+rVV10": 0.21, "HSE06-D3(BJ)": 0.2, "rev-vdW-DF2": 0.2, "RPBE": 0.22}, "agreement": "The slab's 3 methods with dispersion agree on the sign, and span 0.01 eV, or 5% of r²SCAN+rVV10's value. RPBE, without dispersion, has the same sign as r²SCAN+rVV10."}], "states": {"about": "All of these are r²SCAN+rVV10's, unless a key names another method. An atom's number is its place in the cell, and a bonded neighbour is any atom within about 1.3 times the sum of the covalent radii, which at a saddle can be a mere contact. Bader's charges are left out where their basins were doubtful, and on a slab with covalent bonds between like atoms, where their signs can mislead. Löwdin's are on another scale, and are too positive by the electrons that their orbitals miss, as their mean shows. Atoms' moments are Hirshfeld's. A slab's gap and edges are those of the whole thin slab at its k-points, surface states and underside included, so they aren't the material's own. Those points omit Γ, so they can overstate even the slab's gap, and serve only to compare states. The dipole is the whole cell's, and is positive where its positive end is on top.", "each": [{"state": "Bi as an adatom", "formula": "BiSi₉₆Sb₁₆H₃₂", "forms_relaxed_by_dft": 5, "bonded_neighbours_Å": {"Bi145": "Sb7 2.91, Sb8 2.92", "Sb11": "Si23 2.58, Si27 2.59, Sb12 2.94"}, "loewdin_charges_e": {"Bi145": 0.12, "Sb11": 0.08, "mean of all atoms": 0.04}, "moments_muB": {"cell": 1.0, "Bi145": 0.82}, "gap_eV": {"r²SCAN+rVV10": 0.93, "HSE06-D3(BJ)": 1.25}, "band_edges_from_the_vacuum_eV": {"r²SCAN+rVV10": {"highest_filled": -5.27, "lowest_empty": -4.34}, "HSE06-D3(BJ)": {"highest_filled": -5.43, "lowest_empty": -4.18}}, "dipole_e_Å": -0.01, "positions_Å": "Sb7 7.24 3.84 15.38; Sb8 11.98 3.84 15.38; Sb11 8.14 7.67 15.44; Sb12 11.08 7.67 15.44; Si23 7.73 5.76 13.75; Si27 7.79 9.60 13.75; Bi145 9.61 3.85 17.08"}, {"state": "Bi in the top layer, and the Sb atom that it displaced as an adatom nearby", "formula": "BiSi₉₆Sb₁₆H₃₂", "forms_relaxed_by_dft": 6, "bonded_neighbours_Å": {"Sb145": "Sb10 2.83, Sb9 2.84", "Bi11": "Si27 2.66, Si23 2.66, Sb12 3.07"}, "loewdin_charges_e": {"Sb145": 0.06, "Bi11": 0.14, "mean of all atoms": 0.04}, "moments_muB": {"cell": 1.0, "Sb145": 0.79}, "gap_eV": {"r²SCAN+rVV10": 0.85, "HSE06-D3(BJ)": 1.2}, "band_edges_from_the_vacuum_eV": {"r²SCAN+rVV10": {"highest_filled": -5.33, "lowest_empty": -4.48}, "HSE06-D3(BJ)": {"highest_filled": -5.49, "lowest_empty": -4.28}}, "dipole_e_Å": -0.08, "positions_Å": "Sb9 -0.39 7.69 15.40; Sb10 4.27 7.69 15.38; Bi11 8.09 7.69 15.52; Sb12 11.16 7.69 15.44; Si23 7.78 5.75 13.73; Si27 7.78 9.63 13.73; Sb145 1.95 7.69 17.00"}]}, "notes_on_the_results": {"doubts": ["The slab is bonded otherwise in the state “Bi in the top layer, and the Sb atom that it displaced as an adatom nearby” than in “Bi as an adatom” (Sb7–Sb8 formed, and Sb9–Sb10 parted), so the energy between them includes that rebuilding."]}, "run_times": ["relaxations with the learned potential PET-MAD and D3(BJ), 2 runs (145 atoms): 332 to 819 s each on 8 vCPUs (AMD EPYC, Intel Xeon).", "r²SCAN+rVV10 relaxation in our DFT code, with the learned potential PET-MAD choosing the steps, 11 runs (145 atoms): 549 to 1,418 s each on 16 vCPUs (AMD EPYC, Intel Xeon).", "r²SCAN+rVV10 single point in our DFT code, with a search for lower electronic states, 11 runs (145 atoms): 159 to 510 s each on 16 vCPUs (AMD EPYC, Intel Xeon, Intel Xeon Platinum 8488C).", "rev-vdW-DF2 single point in our DFT code, with a search for lower electronic states, 2 runs (145 atoms): 121 to 226 s each on 16 vCPUs (AMD EPYC, AMD EPYC 9755).", "RPBE single point in our DFT code, with a search for lower electronic states, 2 runs (145 atoms): 211 to 284 s each on 16 vCPUs (Intel Xeon Platinum 8259CL, Intel Xeon Platinum 8488C).", "HSE06-D3(BJ) single point in our DFT code, with a search for lower electronic states (145 atoms): 23 s on one H100.", "HSE06-D3(BJ) single point in our DFT code, with a search for lower electronic states (145 atoms): 800 s on 16 vCPUs (AMD EPYC)."]}